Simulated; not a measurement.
{"material": "R3m Sb₂TeSe₂(0001) on F-43m InAs(111)A", "family": "junctions of semiconductors and insulators", "design": {"substrate": "InAs", "film": "Sb2TeSe2", "fit": 1}, "method": "One abrupt interface between two stoichiometric slabs in vacuum, at 0 K, with the film strained to the substrate. Indices are on the axes of each space group's standard setting. Each crystal was relaxed beforehand in r²SCAN+rVV10 in VASP. The learned potential PET-MAD ranked its faces and endings, and with D3 chose the arrangement, and but for magnetic metals and some other magnets set the film's thinning and inner displacements and each slab's far face, which DFT holds as they are. r²SCAN+rVV10 in our DFT code (PAW, 480 eV, dipole correction) relaxed up to 6 Å on each side of the interface, and the same atoms of each slab alone, for up to three pairs of endings. The values are those of the pair with the highest work of separation less the cost of its two cuts, which is the potential's less what the bare slabs gain in DFT. Band edges are those of the unstrained bulk crystals in HSE06, plus any spin–orbit shift, lined up by the atoms' potentials in each slab's middle, and followed to the interface along any field there. The spin–orbit shifts of InAs and Sb₂TeSe₂ are HSE06's own, on that build. They're how far the whole zone's edges move, against the mean potential, when the coupling is turned on. A bare slab's levels follow its field only until a band edge reaches the Fermi level, but the dipole follows it all the way, as the joined cell's levels do.", "check_against_measurements": {"summary": "The valence offsets were compared with published measurements on 103 pairs, whatever face was measured, and the conduction offsets on 40, many of them derived from measured gaps. They were 0.91 and 0.93 eV off (root mean square). Half of the valence offsets were within 0.38 eV, but 19 missed by over 1 eV, and the worst by 3.9 eV. Sorted afterwards, those with a face that is said to be made neutral by a partly filled plane, or with a warning of a field, did no better than predicting no change, and those with a gap of over 6 eV were about 1.2 eV off. The work and the dipole are unchecked. About a fifth of the library was added after this comparison: most of its magnets, ordered alloys and semimetals, every crystal of over 24 atoms, and those with Pr, Nd or a noble gas.", "properties": {"valence offset": {"bar": "missed, with a mean error in a change of 0.92 eV, against a bar of 0.35 and 1.76 for predicting no change", "least_change_taken_as_resolved": "0.95 eV"}, "conduction offset": {"bar": "missed, with a mean error in a change of 0.70 eV, against a bar of 0.35 and 1.42 for predicting no change", "least_change_taken_as_resolved": "0.95 eV"}}}, "known_limit": "Our DFT code often warns that a k-mesh, which is shifted off Γ, lacks the crystal's symmetry. For 107 bulk crystals with that warning, the HSE06 gaps were within 0.1 eV of VASP's. Its effect on the slabs is untested.", "warnings": ["Nothing tests how far the two crystals would react in time, or whether this interface could be grown. Other faces, endings or oxygen contents can give very different values."], "caution": "Some of these results are doubtful; see the notes after them.", "substrate": {"formula": "InAs", "space_group": "F-43m", "lattice_lengths_A": [6.088, 6.088, 6.088], "face": "(111)A", "cells_in_the_ending": 4, "outer_planes_before_relaxing": "In₃, As₄ at 0.9 Å", "on_the_relaxed_bare_face": "each element's outermost atom lies at a depth of 0.0 Å for In and 0.1 Å for As", "hse06_gap_eV": 0.27, "r2scan_rvv10_gap_without_spin_orbit_coupling_eV": 0.12, "spin_orbit_coupling_included": true, "bare_ionisation_energy_eV": 4.48, "bare_electron_affinity_eV": 4.2}, "film": {"formula": "Sb2TeSe2", "space_group": "R3m", "lattice_lengths_A": [4.113, 4.113, 29.757], "face": "(0001)", "cells_in_the_ending": 1, "outer_planes_before_relaxing": "Te, Sb at 1.8 Å", "on_the_relaxed_bare_face": "each element's outermost atom lies at a depth of 0.0 Å for Te, 1.7 Å for Sb and 3.4 Å for Se", "note": "The lattice lengths are the unstrained crystal's, and the bare levels the strained film's.", "hse06_gap_eV": 0.33, "r2scan_rvv10_gap_without_spin_orbit_coupling_eV": 0.57, "spin_orbit_coupling_included": true, "bare_ionisation_energy_eV": 5.03, "bare_electron_affinity_eV": 4.7}, "fit": "4 cells of Sb₂TeSe₂(0001) on 4 of InAs(111)A, with [2-1-10] along [10-1], in 64.2 Å² and 116 atoms; the film is strained by +4.7% and +4.7% in the plane and −5.2% along its normal", "values": {"valence_offset_eV": null, "conduction_offset_eV": null, "work_of_separation_J_per_m2": 0.42, "shortest_distance_across_A": 3.13, "interface_dipole_eV": null, "alignment": null}, "standard_errors": {"valence_offset_eV": null, "conduction_offset_eV": null, "interface_dipole_eV": null}, "definitions": {"valence_offset_eV": "The film's valence edge less the substrate's.", "conduction_offset_eV": "The film's conduction edge less the substrate's.", "work_of_separation_J_per_m2": "The energy to part the interface into two relaxed slabs, with the film still strained.", "shortest_distance_across_A": "The shortest distance between an atom of the substrate and one of the film.", "interface_dipole_eV": "How far joining raises the film's levels against the substrate's, from where a common vacuum level puts them.", "standard_errors": "Rough allowances for tied endings, a field in a slab, charge in r²SCAN's bands or a semimetal's gap on the k-mesh. They aren't statistical, and leave out the method's own error."}, "search": ["the learned potential PET-MAD, with D3's dispersion, relaxed 32 placings of 2 pairs of endings, and has a work of separation of 0.42 J/m² for this one", "InAs(111)A is made neutral by a partly filled outer plane, and ends, before relaxing and in 4 cells of its face, in In₃, As₄ at 0.9 Å", "Sb₂TeSe₂ ends, before relaxing and in one cell of its face, in Te, Sb at 1.8 Å"], "other_endings": null, "bonding": "shortest distance across 3.13 Å (Te–In, the film's atom first); contacts within 1.17 times their covalent radii and 0.7 Å of both atoms' shortest: Te–In 4.7 per nm² at 3.13–3.14 Å", "structure": {"cell_A": [[8.609, 0.0, 0.0], [-4.305, 7.456, 0.0], [0.0, 0.0, 64.8]], "symbols": "In As As As As In In In In As As As As In In In In As As As As In In In In As As As As In In In In As As As As In In In In As As As As In In In In As As As As In In In Se Sb Se Sb Te Se Sb Se Sb Te Se Sb Se Sb Te Se Sb Se Sb Te Se Sb Se Sb Te Se Sb Se Sb Te Se Sb Se Sb Te Se Sb Se Sb Te Se Sb Se Sb Te Se Sb Se Sb Te Se Sb Se Sb Te Se Sb Se Sb Te", "substrate_atoms": 56, "positions_from_the_learned_potential_A": [[0.0, 7.45, 6.75], [2.04, 6.27, 8.26], [4.3, 2.35, 8.26], [-2.03, 6.27, 8.26], [-0.0, 2.48, 7.78], [0.0, 0.14, 8.95], [-2.02, 3.65, 8.95], [0.01, 7.45, 9.6], [2.02, 3.65, 8.96], [4.31, 7.45, 11.65], [6.46, 3.73, 11.65], [4.3, 0.0, 12.09], [2.16, 3.73, 11.66], [2.15, 1.24, 12.61], [-0.0, 4.97, 12.61], [6.46, 1.24, 12.61], [4.3, 4.97, 12.61], [2.15, 1.24, 15.25], [-0.0, 4.97, 15.25], [6.46, 1.24, 15.25], [4.3, 4.97, 15.25], [4.3, 2.49, 16.13], [2.15, 6.21, 16.13], [0.0, 2.49, 16.13], [-2.15, 6.21, 16.13], [4.3, 2.49, 18.76], [2.15, 6.21, 18.76], [0.0, 2.49, 18.76], [-2.15, 6.21, 18.76], [-2.15, 3.73, 19.64], [4.3, 7.46, 19.64], [2.15, 3.73, 19.64], [-0.0, 7.46, 19.64], [-2.15, 3.73, 22.28], [4.3, 7.46, 22.28], [2.15, 3.73, 22.28], [-0.0, 7.46, 22.28], [0.0, 4.97, 23.16], [2.15, 1.24, 23.16], [4.3, 4.97, 23.16], [6.46, 1.24, 23.16], [-0.0, 4.97, 25.8], [2.15, 1.24, 25.78], [4.3, 4.98, 25.78], [6.46, 1.24, 25.78], [2.16, 6.22, 26.7], [4.31, 2.49, 26.61], [-2.17, 6.22, 26.7], [-0.0, 2.47, 26.7], [2.43, 6.38, 29.34], [4.31, 2.49, 29.27], [-2.44, 6.38, 29.34], [0.0, 2.15, 29.34], [-1.99, 3.82, 29.54], [-0.0, 7.28, 29.54], [2.0, 3.82, 29.54], [2.16, 6.19, 58.05], [4.31, 4.94, 56.66], [2.15, 3.71, 54.9], [2.15, 6.19, 53.14], [0.0, 4.95, 51.46], [2.15, 3.7, 48.63], [2.15, 6.19, 47.21], [0.0, 4.95, 45.5], [2.15, 3.7, 43.74], [2.15, 6.19, 42.06], [0.0, 4.94, 39.22], [2.15, 3.7, 37.81], [2.17, 6.2, 36.08], [2.1, 1.18, 34.32], [2.16, 3.7, 32.7], [0.0, 2.46, 58.05], [2.16, 1.21, 56.66], [4.31, 7.44, 54.9], [0.0, 2.46, 53.14], [6.46, 1.22, 51.46], [4.31, 7.43, 48.63], [0.0, 2.46, 47.21], [6.46, 1.22, 45.5], [4.31, 7.43, 43.74], [0.0, 2.46, 42.06], [6.46, 1.22, 39.22], [4.31, 7.43, 37.81], [0.0, 2.44, 36.08], [4.31, 5.01, 34.33], [4.31, 7.43, 32.57], [-2.15, 6.19, 58.05], [0.0, 4.94, 56.66], [6.46, 3.71, 54.9], [-2.15, 6.19, 53.14], [4.31, 4.95, 51.46], [6.46, 3.7, 48.63], [-2.15, 6.19, 47.21], [4.31, 4.95, 45.5], [6.46, 3.7, 43.74], [-2.15, 6.19, 42.06], [4.31, 4.94, 39.22], [6.46, 3.7, 37.81], [-2.17, 6.2, 36.08], [6.53, 1.18, 34.32], [6.47, 3.7, 32.71], [4.31, 2.46, 58.05], [6.46, 1.21, 56.66], [0.0, 7.44, 54.9], [4.31, 2.46, 53.14], [2.15, 1.22, 51.46], [0.0, 7.43, 48.63], [4.31, 2.46, 47.21], [2.15, 1.22, 45.5], [0.0, 7.43, 43.74], [4.31, 2.46, 42.06], [2.15, 1.22, 39.22], [0.0, 7.43, 37.81], [4.31, 2.46, 36.09], [0.01, 4.94, 34.32], [0.01, 7.43, 32.7]], "relaxed_positions_A": [[0.0, 7.45, 6.75], [2.04, 6.27, 8.26], [4.3, 2.35, 8.26], [-2.03, 6.27, 8.26], [-0.0, 2.48, 7.78], [0.0, 0.14, 8.95], [-2.02, 3.65, 8.95], [0.01, 7.45, 9.6], [2.02, 3.65, 8.96], [4.31, 7.45, 11.65], [6.46, 3.73, 11.65], [4.3, 0.0, 12.09], [2.16, 3.73, 11.66], [2.15, 1.24, 12.61], [0.0, 4.97, 12.61], [6.46, 1.24, 12.61], [4.3, 4.97, 12.61], [2.15, 1.24, 15.25], [0.0, 4.97, 15.25], [6.46, 1.24, 15.25], [4.3, 4.97, 15.25], [4.3, 2.49, 16.13], [2.15, 6.21, 16.13], [0.0, 2.49, 16.13], [-2.15, 6.21, 16.13], [4.3, 2.49, 18.76], [2.15, 6.21, 18.76], [0.0, 2.49, 18.76], [-2.15, 6.21, 18.76], [-2.15, 3.73, 19.64], [4.3, 7.46, 19.64], [2.15, 3.73, 19.64], [0.0, 7.46, 19.64], [-2.15, 3.73, 22.28], [4.3, 7.46, 22.28], [2.15, 3.73, 22.28], [0.0, 7.46, 22.28], [0.0, 4.97, 23.16], [2.15, 1.24, 23.16], [4.3, 4.97, 23.16], [6.46, 1.24, 23.16], [-0.01, 4.98, 25.81], [2.14, 1.25, 25.78], [4.3, 4.98, 25.78], [6.46, 1.24, 25.78], [2.16, 6.22, 26.71], [4.31, 2.48, 26.64], [-2.18, 6.23, 26.72], [-0.0, 2.48, 26.71], [2.43, 6.37, 29.36], [4.32, 2.48, 29.3], [-2.49, 6.41, 29.36], [0.01, 2.16, 29.36], [-1.99, 3.84, 29.56], [-0.02, 7.25, 29.56], [2.01, 3.81, 29.56], [2.14, 6.21, 58.08], [4.29, 4.96, 56.69], [2.14, 3.73, 54.93], [2.14, 6.2, 53.18], [-0.01, 4.96, 51.49], [2.14, 3.72, 48.66], [2.14, 6.2, 47.25], [-0.01, 4.96, 45.53], [2.14, 3.72, 43.77], [2.14, 6.2, 42.09], [-0.01, 4.96, 39.26], [2.14, 3.72, 37.84], [2.17, 6.2, 36.07], [2.09, 1.19, 34.37], [2.16, 3.71, 32.69], [-0.01, 2.48, 58.08], [2.14, 1.23, 56.69], [4.29, 7.45, 54.93], [-0.01, 2.47, 53.18], [6.44, 1.23, 51.49], [4.29, 7.45, 48.66], [-0.01, 2.47, 47.25], [6.44, 1.23, 45.53], [4.29, 7.44, 43.77], [-0.01, 2.48, 42.09], [6.44, 1.23, 39.26], [4.29, 7.44, 37.84], [0.0, 2.45, 36.07], [4.3, 5.02, 34.37], [4.3, 7.44, 32.58], [-2.16, 6.21, 58.08], [-0.01, 4.96, 56.69], [6.44, 3.73, 54.93], [-2.17, 6.2, 53.18], [4.29, 4.96, 51.49], [6.44, 3.72, 48.66], [-2.17, 6.2, 47.25], [4.29, 4.96, 45.53], [6.44, 3.72, 43.77], [-2.17, 6.2, 42.09], [4.29, 4.96, 39.26], [6.44, 3.72, 37.84], [-2.17, 6.21, 36.06], [6.51, 1.19, 34.36], [6.46, 3.71, 32.69], [4.29, 2.48, 58.08], [6.44, 1.23, 56.69], [-0.01, 7.45, 54.93], [4.29, 2.47, 53.18], [2.14, 1.23, 51.49], [-0.01, 7.45, 48.66], [4.29, 2.47, 47.25], [2.14, 1.23, 45.53], [-0.01, 7.44, 43.77], [4.29, 2.48, 42.09], [2.14, 1.23, 39.26], [-0.01, 7.44, 37.84], [4.3, 2.47, 36.1], [-0.01, 4.95, 34.37], [0.0, 7.43, 32.69]], "largest_force_eV_per_A": 0.012}, "notes_on_the_results": {"warnings": ["InAs's bare levels, and so the dipole, are those of its partly filled plane, and may be far from a real surface's. So may the line-up, where the crystals hardly bond.", "The slab of Sb₂TeSe₂ carries a field. The values are less sure for that.", "Alone, the slab of Sb₂TeSe₂ has states deep in its gap, as a face that isn't fully reconstructed does. Its bare levels, the dipole and the work may therefore be far from a real surface's, and so may the line-up where the crystals hardly bond.", "Spin–orbit coupling may close or invert Sb₂TeSe₂'s gap, so its edges may be out by a few tenths of an eV.", "The comparison with measurements had no search of the whole zone, and took every spin–orbit shift from r²SCAN, so it doesn't test how the edges of InAs and Sb₂TeSe₂ are found here."], "why_null": "Values of valence_offset_eV, conduction_offset_eV, interface_dipole_eV, alignment and other_endings that aren't known to be sound are left out."}, "run_times": ["structure search with the learned potential PET-MAD and D3 (116 atoms): 221 s on 16 vCPUs (AMD EPYC).", "r²SCAN+rVV10 potentials and edges of a bulk crystal in our DFT code, 2 runs (2 to 5 atoms): 4 to 6 s each on 16 vCPUs (AMD EPYC).", "HSE06 band edges of a bulk crystal in our DFT code, 2 runs (2 to 5 atoms): 6 to 21 s each on 16 vCPUs (AMD EPYC, Intel Xeon).", "r²SCAN+rVV10 relaxation of a slab in our DFT code, 5 runs (56 to 116 atoms): 45 to 526 s each on 16 vCPUs (AMD EPYC, Intel Xeon).", "r²SCAN+rVV10 single point of a slab in our DFT code, 5 runs (56 to 116 atoms): 58 to 667 s each on 16 vCPUs (AMD EPYC, Intel Xeon).", "HSE06 band edges of InAs, at listed points and over the zone, in our DFT code (2 atoms): 9 s on 16 vCPUs (AMD EPYC).", "HSE06 band edges of InAs over the zone, without and with spin–orbit coupling, each started from r²SCAN, in our DFT code (2 atoms): 99 s on 16 vCPUs (Intel Xeon).", "HSE06 band edges of Sb₂TeSe₂, at listed points and over the zone, in our DFT code (5 atoms): 22 s on 16 vCPUs (Intel Xeon).", "HSE06 band edges of Sb₂TeSe₂ over the zone, without and with spin–orbit coupling, each started from r²SCAN, in our DFT code (5 atoms): 251 s on 16 vCPUs (Intel Xeon)."]}